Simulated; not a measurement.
{"property": "local vibrational modes of a defect", "host": "bixbyite Y₂O₃", "formula": "Y2O3", "defect": "Ge on a site of Y paired with N on a site of O", "symbol": "Ge_Y–N_O", "charge": "+4", "space_group_of_the_host": "Ia-3", "series": ["Local modes of N on a site of O paired with another defect, in bixbyite Y₂O₃", "Local modes of Ge_Y–N_O in bixbyite Y₂O₃, by charge", "Local modes of Ge_Y–N_O(+4) across hosts"], "method": "Every value is calculated by DFT, and not measured, in the plane-wave PAW program VASP 6.6.1, and is in the meta-GGA r²SCAN unless it's under another method's name. The cell has 80 sites, on the lattice of r²SCAN in our DFT code, with one mean-value k-point, a cutoff of 500 eV and the PAW files Ge_d, N_GW_new, O_GW_new and Y_sv. Its charge has a uniform background, and its forces no correction for that. Each run began with a rough one in PBEsol, from neutral atoms, whose mismatch in charge can set off a BRMIX warning there. The form and spin that it starts from were the lowest at this charge in HSE06, in a search of many sites, shapes and spins in our DFT code, on an earlier build, in which this charge is stable for some Fermi levels. That leaves out states whose carrier spreads into the host's bands. Such a search misses a lower form in about 4% of cases. r²SCAN relaxed that start, and moved the light atom (N#1) by ±0.02 Å along three axes. The other force constants began as the perfect supercell's in r²SCAN, with guessed springs for new bonds. Those that a local mode needs were then calculated, by further moves along it, until at least 95% of it lay along calculated moves. That analysis is by our own code. To compare methods, the screened hybrid HSE06 and the GGAs PBEsol and RPBE were each set to relax the defect in that cell, and to move it there along the highest of those modes, up to three (only the highest of a degenerate set), allowing for a small change in their shape. All keep that one lattice. Each method's own would change its values. There is no dispersion term, spin–orbit coupling, temperature or zero-point expansion of the lattice.", "lab_check": "For modes of heavier atoms, r²SCAN passed a check against 45 measured lines in semiconductors, with none in an oxide. It found no mode for one. Its harmonic values of the rest were 2.0% off on average and 9% at worst, and its changes between defects in one host were 8% off, with the right sign in 269 of the 270 that were over 3%. HSE06 was about 2% off, and PBEsol and RPBE 3 to 4% too low. Over both H and heavier atoms, 45 isotope shifts were 4.6% off. Most of the measured lines were read in abstracts, reviews and tables, and no mode in a gap of the host's bands was among them.", "known_error": "In 95 defects in oxides, nitrides and other crystals with wide gaps, a cell of about twice this size changed local modes by 0.5% on average and 2.6% at most, but for one that relaxed otherwise. A 2×2×2 k-mesh changed those of about 120 defects by 0.2% on average and 3% at most. Harder PAW files at 950 eV changed 115 defects' modes by 0.5% on average and 7% at most. Moving every atom changed three defects' by at most 0.2%. A mode near a band's edge can count as local in one cell and not in another, and one can be missed if it's weakly localised, above all in a gap, or if it lies mostly on a displaced neighbour. Under 1,000 cm⁻¹ HSE06's values, which come from its forces, are now and then rough. ", "definitions": "A local mode here lies outside the perfect crystal's phonon bands (over 1% above their top, or in a gap and 2.5% clear of them), and has at least 30% of its kinetic energy on the light atoms and their neighbours. The defect's other atoms may have modes of their own, which are given apart, and only where they were calculated and lie over 2% above the bands. The point group is that of the atoms within about 3 Å of the defect, to 0.05 Å. Modes that it makes degenerate are given as one, at their mean, since the cell's shape and its k-points can split them, and can lower the point group too. Wavenumbers are harmonic unless they're called anharmonic, and are for each element's commonest isotope. Whether a mode shows in infrared absorption or Raman scattering isn't calculated. A light atom's force constants and own wavenumbers are with every other atom held, along its three principal axes, and aren't lines of a spectrum. Its quartiles are those of the wavenumbers among which its kinetic energy along that axis is shared once all atoms move. Inside the host's bands these are rough, since they rest mostly on the perfect crystal's force constants, and are no sharp lines. A small v is a vacancy.", "notes": ["HSE06 has no value for a mode that may mix strongly with others in that method, or that it found unstable."], "structure_in_r²SCAN": {"shape": "One Ge lies 0.69 Å from a 6-fold site of Y, with 3 O at 1.75 to 1.78 Å and 1 N at 1.89 Å. One N lies between the sites, with 2 O at 1.45 to 1.48 Å, 1 Ge at 1.89 Å and 2 Y at 2.71 to 2.87 Å. A 4-fold site of O is empty, 2.73 Å from the Ge and 1.92 Å from the N. Those two atoms are 1.89 Å apart.", "point_group": "C1", "atoms_Å": {"N#1": "0.000 0.000 0.000", "O#2": "-0.567 1.244 0.479", "O#3": "-1.024 -1.065 0.102", "Ge#4": "0.081 0.324 -1.864", "Y#5": "0.403 -2.151 1.591", "Y#6": "-2.366 0.204 1.610", "O#7": "-1.042 1.603 -2.389", "O#8": "-0.551 -1.079 -2.724"}, "largest_force_left_eV/Å": 0.007}, "electrons_in_r²SCAN": {"net_spin_μB": 0, "least_gap_within_one_spin_at_the_k_point_eV": 3.71, "energies_of_other_net_spins_above_it_unrelaxed_eV": {"2 μB": 3.6}}, "top_of_the_host's_phonon_bands_in_r²SCAN": "619 cm⁻¹, from the force constants of a perfect cell of 160 sites. Those lack the long-range field of the longest longitudinal optical waves, which may lie higher, or in a gap. Without that field a gap among the optical bands can also close, and a mode in it then isn't listed.", "local_modes": [{"r²SCAN_wavenumber_cm⁻¹": 924, "degeneracy": 1, "lies": "49% above the host's phonon bands", "shares_of_its_kinetic_energy": {"N#1": 0.64, "O#2": 0.2, "O#3": 0.13}, "moves_for_a_longest_of_1": {"N#1": "0.75 -0.14 -0.65", "O#2": "-0.33 0.33 0.25", "O#3": "-0.37 -0.15 0.13", "Ge#4": "0.01 -0.02 0.06", "O#7": "-0.04 0.05 -0.01", "O#8": "-0.03 -0.05 -0.04"}, "changes_of_bonds_with_those_moves": {"N#1–O#2": 1.12, "N#1–O#3": 0.84, "N#1–Ge#4": -0.7, "N#1–Y#5": 0.15, "N#1–Y#6": 1.0}, "direction_of_N#1's_move": "9° from a ⟨110⟩ direction", "isotopes_in_r²SCAN": [{"change": "¹⁵N in place of ¹⁴N at N#1", "wavenumber_cm⁻¹": 905, "shift_cm⁻¹": -19.8}], "by_method_cm⁻¹": {"r²SCAN": 924, "HSE06": 987, "PBEsol": 918, "RPBE": 891, "r²SCAN on a shifted 2×2×2 k-mesh": 924}, "methods'_range_as_%_of_their_mean": 10.3}, {"r²SCAN_wavenumber_cm⁻¹": 699, "degeneracy": 1, "lies": "13% above the host's phonon bands", "motion": "N#1 moves to and fro between O#2 and O#3, lengthening one distance as it shortens the other: an asymmetric stretch.", "shares_of_its_kinetic_energy": {"O#7": 0.32, "N#1": 0.3, "O#2": 0.14, "O#3": 0.06, "Ge#4": 0.06}, "moves_for_a_longest_of_1": {"N#1": "-0.12 -0.92 0.37", "O#2": "-0.14 0.60 0.18", "O#3": "0.32 0.27 -0.10", "Ge#4": "0.14 -0.13 -0.06", "O#7": "-0.60 0.73 -0.12", "O#8": "0.06 0.04 0.01"}, "changes_of_bonds_with_those_moves": {"N#1–O#2": 1.26, "N#1–O#3": -1.19, "N#1–Ge#4": 0.57, "N#1–Y#5": -0.95, "N#1–Y#6": -0.24}, "direction_of_N#1's_move": "23° from a ⟨100⟩ direction", "isotopes_in_r²SCAN": [{"change": "¹⁵N in place of ¹⁴N at N#1", "wavenumber_cm⁻¹": 694, "shift_cm⁻¹": -5.0}, {"change": "¹⁸O in place of ¹⁶O at O#7", "wavenumber_cm⁻¹": 693, "shift_cm⁻¹": -5.9}], "by_method_cm⁻¹": {"r²SCAN": 699, "PBEsol": 690, "RPBE": 667, "r²SCAN on a shifted 2×2×2 k-mesh": 699}, "methods'_range_as_%_of_their_mean": 4.7}, {"r²SCAN_wavenumber_cm⁻¹": 682, "degeneracy": 1, "lies": "10% above the host's phonon bands", "shares_of_its_kinetic_energy": {"O#7": 0.36, "N#1": 0.21, "O#2": 0.14, "O#8": 0.1, "Ge#4": 0.09, "O#3": 0.04}, "moves_for_a_longest_of_1": {"N#1": "-0.08 -0.78 0.22", "O#2": "-0.10 0.56 0.22", "O#3": "0.27 0.15 -0.08", "Ge#4": "-0.13 0.19 -0.06", "O#7": "0.68 -0.70 0.23", "O#8": "-0.09 -0.43 -0.28"}, "changes_of_bonds_with_those_moves": {"N#1–O#2": 1.16, "N#1–O#3": -0.93, "N#1–Ge#4": 0.44, "N#1–Y#5": -0.75, "N#1–Y#6": -0.13}, "direction_of_N#1's_move": "17° from a ⟨100⟩ direction", "isotopes_in_r²SCAN": [{"change": "¹⁵N in place of ¹⁴N at N#1", "wavenumber_cm⁻¹": 676, "shift_cm⁻¹": -6.7}, {"change": "¹⁸O in place of ¹⁶O at O#7", "wavenumber_cm⁻¹": 660, "shift_cm⁻¹": -22.1}], "by_method_cm⁻¹": {"r²SCAN": 682, "HSE06": 693, "PBEsol": 655, "RPBE": 649, "r²SCAN on a shifted 2×2×2 k-mesh": 683}, "methods'_range_as_%_of_their_mean": 6.6}, {"r²SCAN_wavenumber_cm⁻¹": 641, "degeneracy": 1, "lies": "4% above the host's phonon bands, but so near them that the longest longitudinal optical waves, which the cell lacks, may reach it", "shares_of_its_kinetic_energy": {"N#1": 0.69, "O#3": 0.1, "Ge#4": 0.07, "O#2": 0.03}, "moves_for_a_longest_of_1": {"N#1": "0.55 0.00 0.84", "O#2": "-0.16 -0.06 -0.12", "O#3": "-0.34 -0.13 -0.04", "Ge#4": "-0.04 0.02 -0.13", "O#7": "-0.05 0.06 0.00", "O#8": "0.02 -0.03 0.05"}, "changes_of_bonds_with_those_moves": {"N#1–O#3": 0.65, "N#1–Ge#4": 0.93, "N#1–Y#5": -0.57}, "direction_of_N#1's_move": "12° from a ⟨110⟩ direction", "isotopes_in_r²SCAN": [{"change": "¹⁵N in place of ¹⁴N at N#1", "wavenumber_cm⁻¹": 627, "shift_cm⁻¹": -14.3}]}], "modes_above_the_bands_on_the_defect's_other_atoms": [{"r²SCAN_wavenumber_cm⁻¹": 763, "atom_with_the_largest_share": "O (77%), 3.0 Å from the nearest light atom, with Ge at 1.75 Å, Y at 2.36 Å, Y at 2.53 Å, Y at 2.58 Å and O at 2.75 Å"}, {"r²SCAN_wavenumber_cm⁻¹": 737, "atom_with_the_largest_share": "O (72%), 3.0 Å from the nearest light atom, with Ge at 1.76 Å, Y at 2.36 Å, Y at 2.47 Å, Y at 2.48 Å, O at 2.75 Å and O at 2.87 Å"}], "light_atoms_in_r²SCAN": [{"atom": "N#1", "neighbours_Å": {"O#2": 1.449, "O#3": 1.48, "Ge#4": 1.893, "Y#5": 2.705, "Y#6": 2.869}, "principal_axes": [{"axis": "-0.67 0.05 0.74", "force_constant_eV/Å²": 31.4, "own_wavenumber_cm⁻¹": 781, "quartiles_cm⁻¹": [490, 920, 920]}, {"axis": "0.62 -0.52 0.60", "force_constant_eV/Å²": 17.8, "own_wavenumber_cm⁻¹": 588, "quartiles_cm⁻¹": [540, 640, 640]}, {"axis": "-0.41 -0.86 -0.32", "force_constant_eV/Å²": 13.7, "own_wavenumber_cm⁻¹": 516, "quartiles_cm⁻¹": [250, 570, 680]}]}], "bonds_by_method_Å": {"mean from N#1 to O#2 and O#3": {"r²SCAN": 1.465, "HSE06": 1.441, "PBEsol": 1.454, "RPBE": 1.475, "r²SCAN on a shifted 2×2×2 k-mesh": 1.465}}, "host_crystal": {"primitive_cell_Å": ["5.3045 5.3045 5.3045", "5.3045 -5.3045 -5.3045", "-5.3045 5.3045 -5.3045"], "supercell_matrices": {"80 sites": [[1, 0, 1], [0, 1, 1], [-1, -1, 0]]}}, "run_times": ["r²SCAN relaxation, force constants and local modes, in VASP, in the small cell (80 atoms): 4,871 s on 16 vCPUs (Intel Xeon).", "HSE06 relaxation and displacements, in VASP, in the small cell (80 atoms): 3,522 s on 32 vCPUs (Intel Xeon).", "PBEsol relaxation and displacements, in VASP, in the small cell (80 atoms): 719 s on 16 vCPUs (Intel Xeon).", "RPBE relaxation and displacements, in VASP, in the small cell (80 atoms): 1,035 s on 16 vCPUs (AMD EPYC).", "r²SCAN relaxation and displacements, in VASP, in the small cell, on a 2×2×2 k-mesh (80 atoms): 1,908 s on 32 vCPUs (Intel Xeon).", "r²SCAN single point at another spin, in VASP, in the small cell (80 atoms): 284 s on 16 vCPUs (AMD EPYC)."]}